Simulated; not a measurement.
{"reaction": "Ti(CH3)2Cp2 + H → Ti(CH2)(CH3)Cp2 + H2", "what": "Abstraction in the gas: H takes H from C.", "abbreviations": {"Cp": "cyclopentadienyl, C5H5"}, "about": "One reaction of two uncharged molecules in the gas. The first is a precursor for atomic layer or chemical vapour deposition, a fragment of one or the product of its earlier exchanges, and the other a co-reactant, etchant, by-product or radical that it may meet. Such reactions run where doses overlap, and are only analogues of those on a surface. The reaction was listed by rule, so the same pair may react faster in another way, and its molecules may never have been made. Each is taken as a monomer, though some, such as BH3 and many of Al's, dimerise. Formulas show which atoms are joined, and no multiple bonds.", "method": {"program": "PySCF 2.15.1, in Gaussian basis sets with density fitting. Elements beyond Kr have scalar-relativistic core potentials, and lighter ones no relativity.", "search": "The learned potential OrbMol-v2 searched each molecule's shapes, conformers and spins. It sought the path from random guesses with the bonds half made, and by drawing the free molecules together, and followed each saddle down on both sides. Isomers of one complex are taken to interconvert freely.", "structures": "The lowest few forms of each molecule and the lowest path's saddles were relaxed in ωB97X-D3(BJ), in def2-TZVP with def2-SVP on C and H. So were that path's intermediates, and the reactants' complex and the deepest one where the potential binds them by over 34 kJ/mol, in one whole spin. That functional also gave the harmonic vibrations (by finite differences), the dipoles, the Mayer bond orders and the Hirshfeld charges, whose free atoms are spherical, spin-restricted Hartree–Fock ones.", "energies": "Single points on those structures in def2-TZVPD, with no counterpoise correction. ωB97M-V is the main method, and each molecule has the spin that is lowest in it. Open shells are unrestricted, and so is a singlet saddle, pair's complex or molecule with a partly filled d shell, where ωB97X-D3(BJ) finds that lower. Those states were tested for stability only in that functional, from which the others start. The d⁰ molecules of Cr, Ru and Os were tested too, unless a doubt says otherwise, but are taken as open shells only where all four functionals prefer that by 8 kJ/mol or more, since exact exchange favours it. Other singlet molecules are restricted and untested. r²SCAN has no exact exchange, and usually puts barriers too low. Spin–orbit coupling is left out, but for the levels of free O, OH and halogen atoms, which are from separate first-order PBE0 runs in our DFT code.", "thermal_terms": "Ideal gases at 1 bar, of rigid rotors with unscaled harmonic vibrations, each in one conformer. The entropy of modes under about 100 cm⁻¹ is damped by Grimme's formula. All the methods share these terms.", "rates": "Transition-state theory from the free reactants over each saddle, with Eckart's tunnelling. That is in series with their meeting, as hard spheres 5 Å across, and with the products' parting, by detailed balance with such a meeting (or for a single product, with its falling apart at kT/h). They're forward rates, in the limit of high pressure, with any complex in a steady state. An error of 10 kJ/mol changes one eightfold at 300 °C. The shared entropies' error can be tenfold too, and isn't in the spread."}, "known_errors": ["Against measurements on small molecules, ωB97M-V missed three of our five marks. Its reaction enthalpies are off by 7 kJ/mol on average (8%) in 27 cases with no transition metal, which passed, and by 20 (24%) in 14 with one, which missed. Its 16 rates of abstraction are off threefold on average, which passed. Its 12 other rates are off twentyfold, and their changes between like cases by 106%, which missed. The worst are its only two of transition metals: Ti(NMe2)4 with NH3 is ten million times too slow, for no known reason, and Fe(CO)4 with H2, which changes spin, 20,000 times too fast. Its 20 activation energies are off by 7 kJ/mol (42%), which missed. In that order CCSD(T), which lacks that Ti case, is off by 6%, 16%, elevenfold, eightfold and 21%. Four more cases have no calculated rate. Nearly all the rates are of silanes and germanes, and none is of Mo, W, Ru, Rh or Ir, nor of an exchange between centres, a silylation, an addition to an oxo or a transfer of O.", "In 47 random cases with a rate, most of them small, a separate search from other random starts gave one over ten times higher in 1 (2%), by 300,000 times, and over ten times lower in 2.", "DFT refines only the potential's lowest saddle for a stage, unless that fails. "], "molecules": {"Ti(CH3)2Cp2": {"spin": "singlet", "reacting_bonds": ["C–H 1.10 Å, order 0.91"], "dipole_D": 1.65, "symmetry_number": 2}, "H": {"spin": "doublet", "dipole_D": 0.0, "symmetry_number": 1}, "Ti(CH2)(CH3)Cp2": {"spin": "doublet", "dipole_D": 1.47, "symmetry_number": 1}, "H2": {"spin": "singlet", "reacting_bonds": ["H–H 0.76 Å, order 1.00"], "dipole_D": 0.0, "symmetry_number": 2}}, "reaction_enthalpy_at_298_K_kJ_mol": {"ωB97M-V": -26.5, "PW6B95-D3(BJ)": -31.5, "PBE0-D3(BJ)": -25.1, "r²SCAN-D4": -43.7, "range": "18.6 kJ/mol, 59% of their mean size", "signs": "agree"}, "of_which_zero_point_kJ_mol": -7.6, "reaction_entropy_at_298_K_J_mol_K": 24.0, "ωB97M-V_reaction_free_energy_at_1_bar_kJ_mol": {"100 °C": -35.6, "200 °C": -38.2, "300 °C": -41.0, "400 °C": -43.8}, "paths": [{"whole_spin": "doublet", "tries": 224, "path": "The lowest found. A lower one may exist.", "stages": [{"saddle_between": "the reactants' complex and the products' complex, by descents on the potential, whose saddle is like this one", "imaginary_mode_cm-1": "1328i", "enthalpy_over_the_free_reactants_at_298_K_kJ_mol": {"ωB97M-V": 20.2, "PW6B95-D3(BJ)": 9.7, "PBE0-D3(BJ)": 5.9, "r²SCAN-D4": -11.6, "range": "31.8 kJ/mol, 268% of their mean size", "signs": "differ"}, "of_which_zero_point_kJ_mol": -4.9, "entropy_at_298_K_J_mol_K": -94.6, "parting": ["C–H 1.32 Å, order 0.50"], "forming": ["H–H 0.96 Å, order 0.44"], "charge_on_the_first_reactants_atoms_e": 0.04, "spin_on_them": 0.59, "structure_Å": "Ti 0.00 0.00 0.00; C -0.79 -1.47 1.34; H -1.61 -1.05 1.94; H -0.02 -1.85 2.04; H -1.18 -2.32 0.77; C -1.82 0.06 -1.09; H -2.70 0.50 -0.60; H -2.20 -1.21 -1.17; H -1.81 0.34 -2.16; C 1.09 -2.01 -0.65; H 0.84 -2.95 -0.16; C 2.08 -1.09 -0.23; H 2.73 -1.20 0.64; C 2.09 -0.02 -1.16; H 2.75 0.85 -1.12; C 1.08 -0.25 -2.11; H 0.80 0.42 -2.92; C 0.46 -1.49 -1.80; H -0.36 -1.95 -2.34; C 1.22 1.56 1.29; H 2.28 1.38 1.48; C 0.15 1.13 2.10; H 0.22 0.55 3.01; C -1.06 1.56 1.48; H -2.06 1.34 1.83; C -0.73 2.25 0.30; H -1.43 2.70 -0.41; C 0.68 2.25 0.17; H 1.25 2.70 -0.64; H -2.64 -2.05 -1.33"}], "lowest_complexes_found": [{"what": "the reactants' complex", "enthalpy_over_the_free_reactants_at_298_K_kJ_mol": {"ωB97M-V": 0.5, "PW6B95-D3(BJ)": -1.8, "PBE0-D3(BJ)": -1.7, "r²SCAN-D4": -2.2, "range": "2.7 kJ/mol, of values near zero", "signs": "too near zero to tell"}, "entropy_at_298_K_J_mol_K": -57.8, "parting": ["C–H 1.10 Å, order 0.93"], "forming": ["H–H 3.06 Å, order 0.00"], "charge_on_the_first_reactants_atoms_e": -0.03, "spin_on_them": 0.04}]}], "rates": {"°C": [100, 200, 300, 400], "log10_rate_constant_cm3_per_molecule_and_s": {"ωB97M-V": [-13.7, -13.1, -12.6, -12.3], "PW6B95-D3(BJ)": [-12.3, -11.9, -11.7, -11.5], "PBE0-D3(BJ)": [-11.8, -11.5, -11.4, -11.2], "r²SCAN-D4": [-9.8, -9.9, -10.0, -10.0], "range": [3.9, 3.2, 2.6, 2.3]}, "ωB97M-V_log10_chance_per_collision": [-5.0, -4.5, -4.1, -3.8], "ωB97M-V_limited_at_300_°C_by": "a saddle", "ωB97M-V_tunnelling_factor_at_the_highest_saddle": [3.2, 2.1, 1.6, 1.4]}, "run_times": ["search over shapes, conformers and spins, with the learned potential OrbMol-v2, 2 runs (28 to 29 atoms): 190 to 235 s each on 16 vCPUs (AMD EPYC).", "ωB97X-D3(BJ) relaxations and vibrations, and single points in four functionals, in PySCF, 2 runs (28 to 29 atoms): 4,002 to 6,202 s each on 8 vCPUs (AMD EPYC).", "ωB97X-D3(BJ) relaxations and vibrations, and single points in four functionals, in PySCF, 2 runs (1 to 2 atoms): 3 to 8 s each on 4 vCPUs (AMD EPYC).", "search over shapes, conformers and spins, with the learned potential OrbMol-v2 (2 atoms): 12 s on 4 vCPUs (Intel Xeon).", "search for a reaction's path, with the learned potential OrbMol-v2, 2 runs (30 atoms): 1,091 to 1,409 s each on 16 vCPUs (AMD EPYC).", "ωB97X-D3(BJ) saddle search and vibrations, and single points in four functionals, in PySCF (30 atoms): 4,172 s on 16 vCPUs (AMD EPYC).", "ωB97X-D3(BJ) relaxation of a complex, its vibrations, and single points in four functionals, in PySCF (30 atoms): 5,721 s on 16 vCPUs (AMD EPYC)."]}